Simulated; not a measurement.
{"property": "energy of a planar fault", "host": "Ru", "host_structure": "hcp", "fault": "coherent twin boundary on (1 0 -1 2)", "series": ["The coherent twin boundary on (1 0 -1 2) in hcp crystals", "Planar faults in hcp Ru"], "definition": "The energy is the excess over the perfect crystal, for each unit of the fault's area. The crystal is mirrored across the boundary.", "method": "r²SCAN, with plane waves and PAW, in a periodic cell of 44 atoms with no vacuum, and two boundaries in its 35 Å. The learned potential PET-MAD relaxed 36 shaken starts, of which 32 covered the two sides' translations, and 4 in cells doubled in the plane. r²SCAN relaxed the ideal structure, the potential's lowest and a shake of the best, with the atoms and the cell's third vector free. No atom was added or removed. The plane waves faded out smoothly about a cutoff of 450 eV, with Gaussian smearing of 0.2 eV, and energies are taken to zero width. It was relaxed on 15×7×1 k-points, and its energy is on 30×13×3. The DFT code's search for lower electronic states ran on each final structure, on the coarser mesh, and included magnetic ones. PBEsol, RPBE and LDA repeated it as single points on r²SCAN's structures, at 360, 360 and 360 eV. The structures were scaled by 0.996 for PBEsol, 1.011 for RPBE and 0.990 for LDA, which brings the pure host to that functional's own volume. There is no spin–orbit coupling, and no vibration or temperature. Neighbours are listed out to 3.22 Å, or to 1.22 times the nearest one's distance if that is more.", "known_errors": "Boundaries of this sort haven't been checked against measurements. Cells half as long again moved 14 faults' energies by 1.2 mJ/m² (0.5%) on average, and at most by 9 (2.5%). A search with about three times the starts changed none of 19 boundaries drawn at random. A metal's expansion is an estimate, corrected by the finer mesh's stress and a guessed stiffness, and can differ by 0.05 Å from its relaxed structure's.", "fault_energy_mJ_per_m2": {"r2SCAN": 981, "PBEsol": 1028, "RPBE": 887, "LDA": 1066}, "agreement": "The methods agree on the sign. They span 179, or 18% of their mean size.", "at_the_fault_r2SCAN": {"energy_for_each_cell_of_the_plane_meV": 1048.8, "area_of_that_cell_ang2": 17.13, "on_the_coarser_mesh_mJ_per_m2": 989, "expansion_along_the_normal_ang": 0.09, "nearest_inequivalent_atoms": [{"element": "Ru", "height_ang": -5.02, "neighbours_ang": "3 Ru at 2.635, 3 Ru at 2.650, 2 Ru at 2.704, 2 Ru at 2.710, 2 Ru at 2.716", "bader_charge_e": 0.0}, {"element": "Ru", "height_ang": -4.53, "neighbours_ang": "1 Ru at 2.590, 5 Ru at 2.637, 2 Ru at 2.688, 2 Ru at 2.704, 2 Ru at 2.742", "bader_charge_e": 0.0}, {"element": "Ru", "height_ang": -3.45, "neighbours_ang": "3 Ru at 2.637, 1 Ru at 2.643, 2 Ru at 2.675, 2 Ru at 2.704, 4 Ru at 2.716", "bader_charge_e": 0.01}, {"element": "Ru", "height_ang": -2.92, "neighbours_ang": "2 Ru at 2.600, 3 Ru at 2.635, 2 Ru at 2.647, 2 Ru at 2.704, 2 Ru at 2.742, 1 Ru at 2.934", "bader_charge_e": -0.01}, {"element": "Ru", "height_ang": -1.95, "neighbours_ang": "2 Ru at 2.530, 1 Ru at 2.590, 2 Ru at 2.600, 2 Ru at 2.675, 2 Ru at 2.704, 1 Ru at 2.802, 2 Ru at 2.928", "bader_charge_e": 0.0}, {"element": "Ru", "height_ang": -1.31, "neighbours_ang": "1 Ru at 2.619, 2 Ru at 2.641, 2 Ru at 2.647, 2 Ru at 2.669, 2 Ru at 2.704, 2 Ru at 2.715, 1 Ru at 2.802", "bader_charge_e": -0.01}, {"element": "Ru", "height_ang": 0.0, "neighbours_ang": "4 Ru at 2.530, 1 Ru at 2.589, 4 Ru at 2.641, 2 Ru at 2.704", "bader_charge_e": -0.01}, {"element": "Ru", "height_ang": 0.0, "neighbours_ang": "1 Ru at 2.589, 4 Ru at 2.669, 2 Ru at 2.704, 4 Ru at 2.928, 2 Ru at 2.934", "bader_charge_e": 0.01}]}, "starts_on_the_coarser_mesh_r2SCAN": [{"start": "the ideal structure", "atoms": 44, "energy_mJ_per_m2": 988, "sideways_move_from_the_ideal_ang": 0.01, "ended": "as the one given"}, {"start": "the potential's lowest", "atoms": 44, "energy_mJ_per_m2": 989, "sideways_move_from_the_ideal_ang": 2.87}, {"start": "a shake of the best", "atoms": 44, "energy_mJ_per_m2": 989, "sideways_move_from_the_ideal_ang": 0.01}], "perfect_crystal_r2SCAN": {"space_group": "P6_3/mmc (194)", "unstrained_cell_to_which_the_indices_refer": {"a_ang": 2.704, "b_ang": 2.704, "c_ang": 4.263, "alpha": 90.0, "beta": 90.0, "gamma": 120.0}, "bulk_modulus_at_fixed_shape_and_sites_GPa": 338, "atoms": [{"element": "Ru", "neighbours_ang": "6 Ru at 2.642, 6 Ru at 2.704", "bader_charge_e": 0.0}]}, "structure_r2SCAN": {"space_group": "Pmmn (59)", "cell_ang": [[2.704, 0.0, 0.0], [0.0, 6.333, 0.0], [0.0, 0.0, 34.85]], "atoms_ang": ["Ru 0.000 5.935 0.461", "Ru 0.000 2.186 0.980", "Ru 1.352 4.195 2.017", "Ru 1.352 0.456 2.557", "Ru 0.000 2.474 3.616", "Ru 0.000 5.062 4.110", "Ru 1.352 0.719 5.187", "Ru 1.352 3.302 5.720", "Ru 0.000 5.300 6.689", "Ru 0.000 1.694 7.330", "Ru 1.352 6.175 8.640", "Ru 1.352 3.586 8.640", "Ru 0.000 1.694 9.949", "Ru 0.000 5.300 10.590", "Ru 1.352 3.302 11.559", "Ru 1.352 0.719 12.092", "Ru 0.000 5.062 13.169", "Ru 0.000 2.474 13.664", "Ru 1.352 0.456 14.722", "Ru 1.352 4.195 15.262", "Ru 0.000 2.186 16.300", "Ru 0.000 5.935 16.818", "Ru 1.352 3.916 17.886", "Ru 1.352 1.332 18.405", "Ru 0.000 5.656 19.442", "Ru 0.000 3.061 19.982", "Ru 1.352 1.044 21.041", "Ru 1.352 4.789 21.535", "Ru 0.000 2.798 22.612", "Ru 0.000 0.216 23.145", "Ru 1.352 4.551 24.114", "Ru 1.352 1.824 24.755", "Ru 0.000 6.265 26.065", "Ru 0.000 3.676 26.065", "Ru 1.352 1.824 27.374", "Ru 1.352 4.551 28.015", "Ru 0.000 0.216 28.984", "Ru 0.000 2.798 29.517", "Ru 1.352 4.789 30.594", "Ru 1.352 1.044 31.089", "Ru 0.000 3.061 32.147", "Ru 0.000 5.656 32.687", "Ru 1.352 1.332 33.725", "Ru 1.352 3.916 34.243"]}, "run_times": ["r²SCAN relaxation of the perfect crystal, in the DFT code (2 atoms): 19 s on 8 vCPUs (AMD EPYC).", "a search of a boundary's structures on the learned potential PET-MAD (44 atoms): 78 s on 16 vCPUs (AMD EPYC).", "r²SCAN relaxation of a fault, with single points of it and of the perfect crystal, in the DFT code (44 atoms): 760 s on 32 vCPUs (AMD EPYC).", "PBEsol search for the perfect crystal's volume, in the DFT code (2 atoms): 7 s on 8 vCPUs (AMD EPYC).", "PBEsol single points on r²SCAN's structures, in the DFT code (44 atoms): 280 s on 16 vCPUs (AMD EPYC).", "RPBE search for the perfect crystal's volume, in the DFT code (2 atoms): 9 s on 8 vCPUs (AMD EPYC).", "RPBE single points on r²SCAN's structures, in the DFT code (44 atoms): 257 s on 16 vCPUs (AMD EPYC).", "LDA search for the perfect crystal's volume, in the DFT code (2 atoms): 7 s on 8 vCPUs (AMD EPYC).", "LDA single points on r²SCAN's structures, in the DFT code (44 atoms): 238 s on 16 vCPUs (AMD EPYC)."]}